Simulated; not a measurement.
{"material": "Pmc2₁ AlInN₂(010) [wurtzite (10-10)] on P6₃mc AlN(11-20)", "family": "junctions of semiconductors and insulators", "design": {"substrate": "AlN", "film": "AlInN2", "fit": 1}, "method": "One abrupt interface between two stoichiometric slabs in vacuum, at 0 K, with the film strained to the substrate. Indices are on the axes of each space group's standard setting. Each crystal was relaxed beforehand in r²SCAN+rVV10 in VASP. The learned potential PET-MAD ranked its faces and endings, and with D3 chose the arrangement, and but for magnetic metals and some other magnets set the film's thinning and inner displacements and each slab's far face, which DFT holds as they are. r²SCAN+rVV10 in our DFT code (PAW, 480 eV, dipole correction) relaxed up to 6 Å on each side of the interface, and the same atoms of each slab alone, for up to three pairs of endings. The values are those of the pair with the highest work of separation less the cost of its two cuts, which is the potential's less what the bare slabs gain in DFT. Band edges are those of the unstrained bulk crystals in HSE06, plus any spin–orbit shift from r²SCAN in VASP, lined up by the atoms' potentials in each slab's middle, and followed to the interface along any field there.", "check_against_measurements": {"summary": "The valence offsets were compared with published measurements on 103 pairs, whatever face was measured, and the conduction offsets on 40, many of them derived from measured gaps. They were 0.91 and 0.93 eV off (root mean square). Half of the valence offsets were within 0.38 eV, but 19 missed by over 1 eV, and the worst by 3.9 eV. Sorted afterwards, those with a face that is said to be made neutral by a partly filled plane, or with a warning of a field, did no better than predicting no change, and those with a gap of over 6 eV were about 1.2 eV off. The work and the dipole are unchecked. About a fifth of the library was added after this comparison: most of its magnets, ordered alloys and semimetals, every crystal of over 24 atoms, and those with Pr, Nd or a noble gas.", "properties": {"valence offset": {"bar": "missed, with a mean error in a change of 0.92 eV, against a bar of 0.35 and 1.76 for predicting no change", "least_change_taken_as_resolved": "0.95 eV"}, "conduction offset": {"bar": "missed, with a mean error in a change of 0.70 eV, against a bar of 0.35 and 1.42 for predicting no change", "least_change_taken_as_resolved": "0.95 eV"}}}, "warnings": ["Under this face, AlInN₂'s ordered cell has planes with unlike shares of In and Al, where a random alloy's are alike. So its bare levels and the values belong to this ordering and ending, and needn't be the alloy's.", "AlInN₂ is a small ordered cell, which stands for a crystal whose mixed atoms are usually disordered. Its gap and band edges may differ from a random one's by a few tenths of an eV.", "Nothing tests how far the two crystals would react in time, or whether this interface could be grown. Other faces, endings or oxygen contents can give very different values."], "substrate": {"formula": "AlN", "space_group": "P6_3mc", "lattice_lengths_A": [3.102, 3.102, 4.972], "face": "(11-20)", "cells_in_the_ending": 1, "outer_planes_before_relaxing": "Al₂N₂, Al₂N₂ at 1.6 Å", "on_the_relaxed_bare_face": "each element's outermost atom lies at a depth of 0.0 Å for N and 0.2 Å for Al", "hse06_gap_eV": 5.64, "r2scan_rvv10_gap_without_spin_orbit_coupling_eV": 4.88, "spin_orbit_coupling_included": false, "bare_ionisation_energy_eV": 6.84, "bare_electron_affinity_eV": 1.2}, "film": {"formula": "AlInN2", "space_group": "Pmc2_1", "lattice_lengths_A": [3.288, 5.762, 5.368], "face": "(010)", "cells_in_the_ending": 1, "outer_planes_before_relaxing": "InN, AlN at 1.0 Å, AlN at 2.7 Å", "on_the_relaxed_bare_face": "each element's outermost atom lies at a depth of 0.0 Å for N, 0.1 Å for In and 0.8 Å for Al", "note": "The lattice lengths are the unstrained crystal's, and the bare levels the strained film's.", "hse06_gap_eV": 2.51, "r2scan_rvv10_gap_without_spin_orbit_coupling_eV": 1.75, "spin_orbit_coupling_included": true, "bare_ionisation_energy_eV": 6.05, "bare_electron_affinity_eV": 3.53}, "fit": "3 cells of AlInN₂(010) on 2 of AlN(11-20), with [001] along [1-100], in 53.4 Å² and 192 atoms; the film is strained by +0.8% and +0.1% in the plane and −0.3% along its normal", "values": {"valence_offset_eV": 0.94, "conduction_offset_eV": -2.19, "work_of_separation_J_per_m2": 1.84, "shortest_distance_across_A": 1.62, "interface_dipole_eV": 0.14, "alignment": "straddling (type I), with the lower conduction edge in AlInN₂ and the higher valence edge in AlInN₂"}, "standard_errors": {}, "definitions": {"valence_offset_eV": "The film's valence edge less the substrate's.", "conduction_offset_eV": "The film's conduction edge less the substrate's.", "work_of_separation_J_per_m2": "The energy to part the interface into two relaxed slabs, with the film still strained.", "shortest_distance_across_A": "The shortest distance between an atom of the substrate and one of the film.", "interface_dipole_eV": "How far joining raises the film's levels against the substrate's, from where a common vacuum level puts them."}, "search": ["the learned potential PET-MAD, with D3's dispersion, relaxed 32 placings, and has a work of separation of 1.89 J/m² for this one", "AlN ends, before relaxing and in one cell of its face, in Al₂N₂, Al₂N₂ at 1.6 Å", "AlInN₂ ends, before relaxing and in one cell of its face, in InN, AlN at 1.0 Å, AlN at 2.7 Å", "AlInN₂'s indices are on its ordered cell's axes, and its (010) is the (10-10) face of its parent wurtzite"], "other_endings": [], "bonding": "shortest distance across 1.62 Å (N–N, the film's atom first); contacts within 1.17 times their covalent radii and 0.7 Å of both atoms' shortest: N–N 1.9 per nm² at 1.62 Å, N–Al 3.7 per nm² at 1.88–1.91 Å, In–N 3.7 per nm² at 2.20–2.24 Å, In–Al 1.9 per nm² at 2.45 Å", "structure": {"cell_A": [[0.0, 5.372, 0.0], [-9.944, 0.0, 0.0], [0.0, 0.0, 53.76]], "symbols": "Al Al N N Al Al N N Al Al N N Al Al N N Al Al N N Al Al N N Al Al N N Al Al N N Al Al N N Al Al N N Al Al N N Al Al N N Al Al N N Al Al N N Al Al N N Al Al N N Al Al N N Al Al N N Al Al N N Al Al N N Al Al N N Al Al N N Al Al N N Al Al N N In N Al N N Al N In In N Al N N Al N In In N Al N N Al N In In N Al N N Al N In In N Al N N Al N In In N Al N N Al N In In N Al N N Al N In In N Al N N Al N In In N Al N N Al N In In N Al N N Al N In In N Al N N Al N In In N Al N N Al N In", "substrate_atoms": 96, "positions_from_the_learned_potential_A": [[-0.1, 0.73, 7.21], [-2.59, 4.64, 7.21], [-1.86, 0.9, 7.04], [-4.35, 4.48, 7.04], [-9.94, 3.57, 8.52], [-2.48, 1.8, 8.52], [-1.89, 3.58, 8.56], [-4.38, 1.79, 8.56], [-0.01, 0.89, 10.14], [-2.49, 4.48, 10.13], [-1.91, 0.91, 10.12], [-4.39, 4.47, 10.12], [-0.01, 3.58, 11.67], [-2.49, 1.79, 11.67], [-1.9, 3.58, 11.67], [-4.39, 1.79, 11.67], [-0.01, 0.9, 13.22], [-2.49, 4.48, 13.22], [-1.91, 0.9, 13.22], [-4.39, 4.48, 13.22], [-0.01, 3.58, 14.77], [-2.49, 1.79, 14.77], [-1.91, 3.58, 14.77], [-4.39, 1.79, 14.77], [-0.01, 0.9, 16.32], [-2.49, 4.48, 16.32], [-1.91, 0.9, 16.32], [-4.39, 4.48, 16.32], [-0.01, 3.58, 17.87], [-2.49, 1.79, 17.87], [-1.91, 3.58, 17.87], [-4.39, 1.79, 17.87], [-0.0, 0.89, 19.4], [-2.5, 4.47, 19.39], [-1.9, 0.87, 19.38], [-4.4, 4.47, 19.44], [-9.94, 3.58, 20.99], [-2.5, 1.79, 20.86], [-1.9, 3.57, 20.92], [-4.39, 1.78, 20.98], [-9.94, 0.88, 22.48], [-2.53, 4.47, 22.44], [-1.87, 0.83, 22.38], [-4.43, 4.46, 22.55], [-0.2, 3.58, 24.1], [-2.56, 1.93, 23.61], [-2.0, 3.55, 23.91], [-4.3, 1.72, 24.01], [-5.07, 0.73, 7.21], [-7.56, 4.64, 7.21], [-6.84, 0.9, 7.04], [-9.32, 4.48, 7.04], [-4.97, 3.57, 8.52], [-7.46, 1.8, 8.52], [-6.87, 3.58, 8.56], [-9.35, 1.79, 8.56], [-4.98, 0.89, 10.14], [-7.47, 4.48, 10.13], [-6.88, 0.91, 10.12], [-9.37, 4.47, 10.12], [-4.98, 3.58, 11.67], [-7.47, 1.79, 11.67], [-6.88, 3.58, 11.67], [-9.36, 1.79, 11.67], [-4.98, 0.9, 13.22], [-7.47, 4.48, 13.22], [-6.88, 0.9, 13.22], [-9.36, 4.48, 13.22], [-4.98, 3.58, 14.77], [-7.47, 1.79, 14.77], [-6.88, 3.58, 14.77], [-9.36, 1.79, 14.77], [-4.98, 0.9, 16.32], [-7.47, 4.48, 16.32], [-6.88, 0.9, 16.32], [-9.36, 4.48, 16.32], [-4.98, 3.58, 17.87], [-7.47, 1.79, 17.87], [-6.88, 3.58, 17.87], [-9.36, 1.79, 17.87], [-4.99, 0.89, 19.41], [-7.46, 4.48, 19.44], [-6.88, 0.9, 19.43], [-9.35, 4.47, 19.44], [-5.0, 3.57, 20.99], [-7.48, 1.81, 20.94], [-6.9, 3.61, 21.07], [-9.36, 1.79, 20.96], [-5.01, 0.87, 22.52], [-7.46, 4.53, 22.65], [-6.89, 0.94, 22.51], [-9.35, 4.48, 22.61], [-4.74, 3.55, 24.18], [-7.57, 1.91, 23.94], [-6.74, 3.62, 24.32], [-9.44, 1.84, 24.01], [-3.76, 3.33, 46.57], [-3.75, 1.29, 46.72], [-5.41, 0.81, 45.95], [-5.41, 4.3, 45.72], [-5.41, 1.63, 44.18], [-5.41, 3.5, 43.98], [-3.75, 4.03, 43.17], [-3.76, 0.85, 43.1], [-3.75, 3.52, 41.08], [-3.75, 1.33, 40.99], [-5.41, 0.83, 40.14], [-5.41, 4.32, 39.99], [-5.41, 1.63, 38.44], [-5.41, 3.51, 38.29], [-3.75, 4.02, 37.44], [-3.75, 0.83, 37.35], [-3.75, 3.52, 35.33], [-3.75, 1.33, 35.24], [-5.41, 0.83, 34.39], [-5.41, 4.32, 34.24], [-5.41, 1.63, 32.69], [-5.41, 3.51, 32.55], [-3.75, 4.02, 31.69], [-3.75, 0.83, 31.61], [-3.7, 3.53, 29.57], [-3.71, 1.34, 29.5], [-5.4, 0.82, 28.78], [-5.44, 4.32, 28.57], [-5.42, 1.63, 27.13], [-5.44, 3.48, 26.93], [-4.01, 4.05, 25.87], [-3.89, 0.8, 25.96], [-7.07, 3.33, 46.57], [-7.07, 1.29, 46.72], [-8.73, 0.81, 45.95], [-8.73, 4.3, 45.72], [-8.73, 1.63, 44.18], [-8.73, 3.5, 43.98], [-7.07, 4.03, 43.17], [-7.07, 0.85, 43.1], [-7.07, 3.52, 41.08], [-7.07, 1.33, 40.99], [-8.73, 0.83, 40.14], [-8.73, 4.32, 39.99], [-8.73, 1.63, 38.44], [-8.73, 3.51, 38.29], [-7.07, 4.02, 37.44], [-7.07, 0.83, 37.35], [-7.07, 3.52, 35.33], [-7.07, 1.33, 35.24], [-8.73, 0.83, 34.39], [-8.73, 4.32, 34.24], [-8.73, 1.63, 32.69], [-8.73, 3.51, 32.55], [-7.07, 4.02, 31.69], [-7.07, 0.83, 31.61], [-7.09, 3.5, 29.64], [-7.07, 1.33, 29.56], [-8.74, 0.83, 28.74], [-8.69, 4.33, 28.51], [-8.72, 1.66, 27.11], [-8.72, 3.5, 26.83], [-7.04, 3.91, 25.85], [-7.04, 0.75, 26.1], [-0.44, 3.33, 46.57], [-0.44, 1.29, 46.72], [-2.1, 0.81, 45.95], [-2.1, 4.3, 45.72], [-2.1, 1.63, 44.18], [-2.1, 3.5, 43.98], [-0.44, 4.03, 43.17], [-0.44, 0.85, 43.1], [-0.44, 3.52, 41.08], [-0.44, 1.33, 40.99], [-2.1, 0.83, 40.14], [-2.1, 4.32, 39.99], [-2.1, 1.63, 38.44], [-2.1, 3.51, 38.29], [-0.44, 4.02, 37.44], [-0.44, 0.83, 37.35], [-0.44, 3.52, 35.33], [-0.44, 1.33, 35.24], [-2.1, 0.83, 34.39], [-2.1, 4.32, 34.24], [-2.1, 1.63, 32.69], [-2.1, 3.51, 32.55], [-0.44, 4.02, 31.69], [-0.44, 0.83, 31.61], [-0.48, 3.54, 29.54], [-0.48, 1.34, 29.5], [-2.09, 0.84, 28.56], [-2.11, 4.32, 28.32], [-2.09, 1.66, 26.77], [-2.13, 3.57, 26.5], [-0.27, 4.12, 25.89], [-0.29, 0.89, 25.86]], "relaxed_positions_A": [[-0.1, 0.73, 7.21], [-2.59, 4.64, 7.21], [-1.86, 0.9, 7.04], [-4.35, 4.48, 7.04], [-9.94, 3.57, 8.52], [-2.48, 1.8, 8.52], [-1.89, 3.58, 8.56], [-4.38, 1.79, 8.56], [-0.01, 0.89, 10.14], [-2.49, 4.48, 10.13], [-1.91, 0.91, 10.12], [-4.39, 4.47, 10.12], [-0.01, 3.58, 11.67], [-2.49, 1.79, 11.67], [-1.9, 3.58, 11.67], [-4.39, 1.79, 11.67], [-0.01, 0.9, 13.22], [-2.49, 4.48, 13.22], [-1.91, 0.9, 13.22], [-4.39, 4.48, 13.22], [-0.01, 3.58, 14.77], [-2.49, 1.79, 14.77], [-1.91, 3.58, 14.77], [-4.39, 1.79, 14.77], [-0.01, 0.9, 16.32], [-2.49, 4.48, 16.32], [-1.91, 0.9, 16.32], [-4.39, 4.48, 16.32], [-0.01, 3.58, 17.87], [-2.49, 1.79, 17.87], [-1.91, 3.58, 17.87], [-4.39, 1.79, 17.87], [0.0, 0.89, 19.42], [-2.5, 4.47, 19.4], [-1.9, 0.88, 19.38], [-4.41, 4.47, 19.44], [-9.93, 3.58, 21.02], [-2.49, 1.79, 20.89], [-1.9, 3.57, 20.92], [-4.39, 1.77, 20.98], [-9.93, 0.88, 22.51], [-2.53, 4.46, 22.46], [-1.87, 0.83, 22.39], [-4.42, 4.45, 22.57], [-0.19, 3.57, 24.12], [-2.52, 1.9, 23.68], [-1.98, 3.55, 23.91], [-4.28, 1.7, 24.03], [-5.07, 0.73, 7.21], [-7.56, 4.64, 7.21], [-6.84, 0.9, 7.04], [-9.32, 4.48, 7.04], [-4.97, 3.57, 8.52], [-7.46, 1.8, 8.52], [-6.87, 3.58, 8.56], [-9.35, 1.79, 8.56], [-4.98, 0.89, 10.14], [-7.47, 4.48, 10.13], [-6.88, 0.91, 10.12], [-9.37, 4.47, 10.12], [-4.98, 3.58, 11.67], [-7.47, 1.79, 11.67], [-6.88, 3.58, 11.67], [-9.36, 1.79, 11.67], [-4.98, 0.9, 13.22], [-7.47, 4.48, 13.22], [-6.88, 0.9, 13.22], [-9.36, 4.48, 13.22], [-4.98, 3.58, 14.77], [-7.47, 1.79, 14.77], [-6.88, 3.58, 14.77], [-9.36, 1.79, 14.77], [-4.98, 0.9, 16.32], [-7.47, 4.48, 16.32], [-6.88, 0.9, 16.32], [-9.36, 4.48, 16.32], [-4.98, 3.58, 17.87], [-7.47, 1.79, 17.87], [-6.88, 3.58, 17.87], [-9.36, 1.79, 17.87], [-4.99, 0.89, 19.42], [-7.46, 4.48, 19.46], [-6.88, 0.9, 19.42], [-9.36, 4.47, 19.44], [-5.0, 3.57, 21.01], [-7.47, 1.81, 20.96], [-6.89, 3.61, 21.07], [-9.36, 1.79, 20.96], [-5.0, 0.86, 22.55], [-7.44, 4.53, 22.7], [-6.88, 0.94, 22.5], [-9.34, 4.47, 22.62], [-4.74, 3.53, 24.22], [-7.53, 1.85, 24.01], [-6.73, 3.6, 24.33], [-9.45, 1.83, 24.02], [-3.75, 3.27, 46.63], [-3.75, 1.23, 46.78], [-5.4, 0.76, 46.01], [-5.41, 4.25, 45.78], [-5.4, 1.57, 44.25], [-5.4, 3.44, 44.04], [-3.75, 3.98, 43.24], [-3.75, 0.79, 43.17], [-3.75, 3.46, 41.14], [-3.75, 1.28, 41.05], [-5.4, 0.77, 40.2], [-5.4, 4.26, 40.05], [-5.4, 1.58, 38.5], [-5.4, 3.45, 38.36], [-3.75, 3.96, 37.5], [-3.75, 0.78, 37.42], [-3.75, 3.46, 35.39], [-3.75, 1.28, 35.31], [-5.4, 0.77, 34.45], [-5.4, 4.26, 34.31], [-5.4, 1.58, 32.76], [-5.4, 3.45, 32.61], [-3.75, 3.96, 31.76], [-3.75, 0.78, 31.67], [-3.7, 3.48, 29.61], [-3.69, 1.28, 29.56], [-5.39, 0.77, 28.83], [-5.43, 4.28, 28.63], [-5.39, 1.6, 27.21], [-5.44, 3.44, 26.97], [-3.98, 4.01, 25.91], [-3.91, 0.78, 25.99], [-7.06, 3.27, 46.63], [-7.06, 1.23, 46.78], [-8.72, 0.76, 46.01], [-8.72, 4.25, 45.78], [-8.72, 1.57, 44.25], [-8.72, 3.44, 44.04], [-7.06, 3.98, 43.24], [-7.06, 0.79, 43.17], [-7.06, 3.46, 41.14], [-7.06, 1.28, 41.05], [-8.72, 0.77, 40.2], [-8.72, 4.26, 40.05], [-8.72, 1.58, 38.5], [-8.72, 3.45, 38.36], [-7.06, 3.96, 37.5], [-7.06, 0.78, 37.42], [-7.06, 3.46, 35.39], [-7.06, 1.28, 35.31], [-8.72, 0.77, 34.45], [-8.72, 4.26, 34.31], [-8.72, 1.58, 32.76], [-8.72, 3.45, 32.61], [-7.06, 3.96, 31.76], [-7.06, 0.78, 31.67], [-7.08, 3.45, 29.68], [-7.06, 1.28, 29.62], [-8.73, 0.78, 28.79], [-8.68, 4.29, 28.57], [-8.72, 1.63, 27.18], [-8.69, 3.46, 26.87], [-7.02, 3.86, 25.9], [-7.02, 0.72, 26.11], [-0.43, 3.27, 46.63], [-0.43, 1.23, 46.78], [-2.09, 0.76, 46.01], [-2.09, 4.25, 45.78], [-2.09, 1.57, 44.25], [-2.09, 3.44, 44.04], [-0.43, 3.98, 43.24], [-0.43, 0.79, 43.17], [-0.43, 3.46, 41.14], [-0.43, 1.28, 41.05], [-2.09, 0.77, 40.2], [-2.09, 4.26, 40.05], [-2.09, 1.58, 38.5], [-2.09, 3.45, 38.36], [-0.43, 3.96, 37.5], [-0.43, 0.78, 37.42], [-0.43, 3.46, 35.39], [-0.43, 1.28, 35.31], [-2.09, 0.77, 34.45], [-2.09, 4.26, 34.31], [-2.09, 1.58, 32.76], [-2.09, 3.45, 32.61], [-0.43, 3.96, 31.76], [-0.43, 0.78, 31.67], [-0.46, 3.49, 29.58], [-0.48, 1.29, 29.56], [-2.08, 0.79, 28.6], [-2.1, 4.27, 28.37], [-2.08, 1.61, 26.79], [-2.11, 3.53, 26.56], [-0.27, 4.08, 25.94], [-0.24, 0.86, 25.9]], "largest_force_eV_per_A": 0.017}, "run_times": ["structure search with the learned potential PET-MAD and D3 (192 atoms): 359 s on 16 vCPUs (AMD EPYC).", "r²SCAN+rVV10 potentials and edges of a bulk crystal in our DFT code, 2 runs (4 to 8 atoms): 4 to 5 s each on 16 vCPUs (AMD EPYC).", "HSE06 band edges of a bulk crystal in our DFT code, 2 runs (4 to 8 atoms): 8 to 9 s each on 16 vCPUs (AMD EPYC, Intel Xeon).", "r²SCAN+rVV10 relaxation of a slab in our DFT code, 3 runs (96 to 192 atoms): 38 to 311 s each on 16 vCPUs (AMD EPYC).", "r²SCAN+rVV10 single point of a slab in our DFT code, 3 runs (96 to 192 atoms): 19 to 99 s each on 16 vCPUs (AMD EPYC, Intel Xeon)."]}